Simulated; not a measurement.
{"formula": "NbNiP8", "space_group": "P-31c", "property": "magnetic ground state among collinear orders", "method": {"name": "r²SCAN", "program": "dft", "known_error": "On metals with no moment on V to Ni or in an f shell in our tests, it told rightly whether a magnet has a net moment or is an antiferromagnet in 4 of 7, gave moments to 7 of 18 that have no magnetic order, and made weak magnets' moments several times too large. Its competing phases and elements may have used any of our builds. Put on one zero, their energies agreed within 0.13 meV per atom in nine of ten, but about one magnetic run in fifty ended in another state."}, "notes": ["The moments are spins alone, and a site's is that within a sphere whose radius is about 0.4 of its atom's shortest bond."], "caution": "Some of these results are doubtful; see the notes after them.", "values": {"magnetic_order": "ferromagnetic", "kind_of_order_is_decided_in_this_method": true, "net_moment_μB_per_formula_unit": 0.64, "magnetisation_T": 0.048, "site_moments_μB": {"Nb": 0.39, "Ni": -0.03}, "spin_polarisation_at_fermi_level_percent": -16, "list_of_orders": [{"order": "parallel spins", "energy_meV_per_magnetic_atom": 0}, {"order": "spins opposed in 1/3 of the Nb–Nb pairs at 5.75 Å (0.3 μB on Nb)", "energy_meV_per_magnetic_atom": 17.2}, {"order": "spins opposed in 2/3 of the Nb–Nb pairs at 5.75 Å (0.2 μB on Nb)", "energy_meV_per_magnetic_atom": 19.9}, {"order": "spins opposed in half of the Nb–Nb pairs at 5.75 Å (0.2 μB on Nb)", "energy_meV_per_magnetic_atom": 22}]}, "structure": {"cell": {"a": 6.313, "c": 8.885}, "sites": [["Nb", "2c", "1/3", "2/3", 0.25], ["Ni", "2b", 0, 0, 0], ["P", "4f", "1/3", "2/3", 0.5411], ["P", "12i", 0.05, 0.3195, 0.6519]], "relaxed_in": "r²SCAN", "starting_structure": "a guess, made by putting other elements into another crystal's structure, and relaxing or resizing it with learned potentials"}, "ground_state": {"method": "r²SCAN", "program": "dft", "energy_above_hull_meV_per_atom": 16}, "notes_on_the_results": {"notes": ["By their coarse meshes of k-points, the list's energies can be several meV off.", "The polarisation is averaged over about 0.1 eV, and is negative since it favours the minority spin.", "DFT often gives a metal weak moments that the real one lacks, so this one's may not be real.", "This is the lowest state found from seven collinear starts. The list's distances and energies, per Nb, are from rougher runs with fewer k-points, on the structure relaxed from parallel spins. With the two compared states relaxed and with the full k-points, the best other state lies 14.0 meV per Nb higher. The list leaves out the state without moments, which lies at +24."]}}